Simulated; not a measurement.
{"film": "amorphous InGaZnO₄ (cooled at 3 K/ps)", "defect": "one added O", "series": "Added O atoms in amorphous InGaZnO₄ (cooled at 3 K/ps), from site to site", "method": "Plane-wave PAW DFT in our DFT code, at the one k-point (¼, ¼, ¼) and at the film's own fixed lattice. r²SCAN found the structures, with the middle of a smooth cutoff at 330 eV in the searches and then at 540 eV. HSE06, DD-PBE0 and HISS are single points at those structures, at 510 eV. DD-PBE0 has 1/ε∞ = 0.275 of exact exchange, by the film's calculated ε∞, and HISS is a double range-separated hybrid. An even number of electrons was relaxed without spin, and then tested for a lower magnetic state in r²SCAN, but in the hybrids only at a peroxide's saddles with a narrow gap. \"HSE06, relaxed\" is no single point, but has each structure converged again in HSE06. At each charge DFT relaxed starting structures about the site. Where a first round of those gave a form of the wanted sort, with an even number of electrons, a learned potential proposed more. The lowest form of that sort was taken, which needn't be the lowest in the cell. Where hops were searched, it then settled, step by step, into any lower minimum that it reaches with its charge kept, either over less than 0.2 eV or, if that minimum is no hop away, by a way no higher than its lowest hop. The film wasn't annealed about it. At −2 the added O is an oxide ion like the rest, and is taken to be the one that is left over when all O are matched to the perfect film's sites by the least movement. At 0 two O are bonded, as a peroxide. The first starts lay within about 3.5 Å of the chosen O, and were followed wherever they relaxed to. The charge −1, which has one hole within 4.2 Å of the added O, was searched from their forms. A single hole counts as trapped if two atoms have at least 0.45 of its spin in r²SCAN, by Hirshfeld's moments. r²SCAN tends to spread a hole, and to distort the film too little about it. It may find none where a hybrid would, and the hybrids' single points may bind one too weakly. That, or a missed form, would make the correlation energy U too low. So a hole was also relaxed in HSE06 directly, with the metals pushed back from one O near the defect, and the spin set there. It began from r²SCAN's lowest minimum, or from the form with no hole, and r²SCAN's starts may include its result. In \"HSE06, relaxed\", levels and comparisons between sites take the lower of the two forms, unless that hole went over 4.2 Å away. Where it's over 0.1 eV the lower, those comparisons leave out the other methods' values that involve this charge, as a film's means always do. They leave out those values in every method where HSE06's hole didn't stay at the defect, and r²SCAN's lies over 0.2 eV above one that spread or went elsewhere. A hop moves the defect by over 1.5 Å, or changes which anions are bonded to each other. It keeps its charge all the way, and in r²SCAN has a barrier back of at least 0.15 eV. Ways on which the charge leaves for a band weren't aimed at, and don't count. An oxide ion often moves by pushing on the next, so any O within 3 Å of it may make that move. But where the spare's own place moves no more than 1.5 Å, it's called a rearrangement, and isn't ranked among the ion's hops. A peroxide's paths were searched without spin, so a lower one on which its two holes part would be missed. A hop's barrier is r²SCAN's highest saddle over the start, with no zero-point energy or correction for images. Where it has several, those within 0.1 eV of that one were tested too, and some lower ones, as where its prefactor is large. So was every saddle at which a peroxide's bond is over 1.6 Å long, or shared with a third O, as the hybrids raise those. Its rate adds the waiting time over any of them that lengthens the wait by a quarter or more in some method. An untested one may still be the slowest. A rate is along that one way, and counts no time in any minimum but the start. A hop's end may fall further. A single hop may be undone, so these aren't the activation energies of diffusion. Climbing-image nudged elastic bands (NEBs) ran towards the likeliest neighbouring minima. A saddle was sought at each hump, and any that converged was relaxed down both sides, until saddles, or NEBs with no hump, joined the two ends, or a few rounds had run. The lowest hops found are given, with each sort of end in turn. Rates are from harmonic transition-state theory with quantum modes and no thermal expansion, times Skodje and Truhlar's tunnelling factor for a parabolic barrier. A prefactor is one saddle's rate divided by exp(−barrier/kT), so it includes the zero-point energy, which the barrier leaves out. Every method's rate has r²SCAN's prefactor, in which any other mode within 15 cm⁻¹ of zero counts as 15. The modes are the whole cell's, at the lower cutoff. Structures and charges are r²SCAN's. A way that was still unjoined after a few rounds of NEBs was dropped, unless those put it under every joined hop, in which case more were run. In, Ga and Zn count as bonded to O, F or N within 2.65, 2.35 and 2.5 Å, and to Cl within 0.35 more. Two anions are bonded within 2.1 Å, or 2.3 with Cl. A metal's count of O leaves out an added O₂. Its bond to O is broken or made if it passes that length by 0.15 Å on both sides.", "film's_making": "The film is modelled by 8 cubic, periodic and stoichiometric cells of 168 atoms, with no surface and no hydrogen of their own. A learned potential cooled each from a melt, at 3 K/ps from 1,900 to 700 K, at no pressure. r²SCAN relaxed the cells to zero pressure, though a cube keeps a shear stress of about 1 GPa, and aged them: it put a vacancy (neutral, and +2) or a proton at each O, or a hydride beside each metal atom, relaxed, undid that and relaxed again, and kept any form that was over 0.04 eV lower with no O–O or metal–metal bond. A wider search can still find lower ones. A sputtered or ALD film isn't made so, and its structure may differ.", "known_errors": "At 14 sites of seven such defects in two compositions, r²SCAN's search was repeated with about twice the starts and paths. Two, of F and Cl in an O's place, found lower starts and hadn't ended. Of the others' 14 lowest barriers, eight stayed within 0.05 eV, and six fell, by 3 to 23%, so a lower hop is often missed. Converged again in cells four times as large, in r²SCAN at the lower cutoff, 13 barriers moved by 0.06 eV (root mean square; 4% of their mean), and one of them by about 20%. Another, which moves 26 atoms, didn't converge there. At the same structures, 94 r²SCAN barriers, none of them O₂'s, differed in VASP by 0.05 eV (root mean square; 4% of their mean), and the oxide ion's by 9%. Against the RPA at the same structures, 131 barriers of F, Cl, N₂ and the oxide ion differed by 8% in r²SCAN, 4% in HSE06, 5% in DD-PBE0 and 14% in HISS (root mean squares, over their mean of 1.3 eV). But 31 of a peroxide were on average 5% under the RPA's in r²SCAN, and 28% over it in HSE06, 33% in DD-PBE0 and 55% in HISS. These defects' prefactors weren't tested, and nor was the harmonic approximation.", "lab_check": "We know of no measured barrier or rate that is surely this defect's, so these values are unchecked.", "cell": {"atoms": "In24 Ga24 Zn24 O96", "side_Å": 12.9, "film's_density_g/cm³": 5.88}, "site": "cell 7, site 114, an O that was chosen at random, apart from its cell's others", "charges": [{"charge": "−2", "start": {"it_is": "an oxide ion", "its_anions": [{"atom": "O", "its_metals_(and_how_many_O_each_has)": "Ga at 1.94 Å (5 O), Zn at 2.01 Å (4 O), Zn at 2.05 Å (5 O), Zn at 2.13 Å (6 O)", "Bader_charge_e": -1.3}]}, "other_charges'_lowest_forms,_with_electrons_at_the_conduction_edge": {"0": {"away_Å": 5.3, "over_this_start,_with_that_move_but_no_barrier_eV": {"r²SCAN": 1.58, "HSE06": 1.78, "DD-PBE0": 2.56, "HISS": 2.37, "HSE06, relaxed": 1.85}}, "−1": {"away_Å": 3.2, "over_this_start,_with_that_move_but_no_barrier_eV": {"r²SCAN": 0.81, "HSE06": 1.1, "DD-PBE0": 1.49, "HISS": 1.46, "HSE06, relaxed": 1.13}}}, "search": "22 relaxations at neighbouring places, 17 NEBs and 20 saddles, some of which may be the same", "hops": [{"hop": "the spare oxide ion moves on", "the_spare's_place_moves,_whichever_O_takes_it,_by_Å": 3.48, "saddles_on_the_way": 2, "film's_change": {"furthest_move": "O by 2.23 Å", "move_over_0.5_Å": "4 O and 1 Zn", "bonds_broken": "1 In–O, 1 Ga–O and 3 Zn–O", "bonds_made": "3 Ga–O and 1 Zn–O"}, "saddle": {"its_unstable_mode_moves_most": "O", "moving_O's_metals": "Ga at 1.98 Å (6 O), Zn at 2.07 Å (5 O), Zn at 2.29 Å (5 O)", "atoms_within_3.5_Å_of_the_moving_O_xyz": "O 0.00 0.00 0.00; Ga -0.03 1.86 0.69; Zn -1.73 -1.13 -0.01; Zn 2.23 0.23 -0.46; Ga 0.06 0.87 -2.41; Zn 0.96 -0.48 2.37; O 1.86 1.91 0.42; O -0.11 1.02 2.52; O -0.71 2.23 -1.40; Zn 1.13 -2.11 -1.51; O 1.46 -0.33 -2.40; O -0.56 -2.68 -0.73; O -2.04 1.97 0.92; O -2.77 0.05 -1.36; Ga -2.48 1.76 -0.86; Ga -1.91 0.50 2.62; O 2.86 -1.59 -0.50; O -2.81 -0.71 1.63", "imaginary_wavenumber_cm⁻¹": 155}, "end": {"it_is": "an oxide ion", "its_anions": [{"atom": "O", "its_metals_(and_how_many_O_each_has)": "Ga at 1.93 Å (5 O), Ga at 2.02 Å (6 O), Zn at 2.09 Å (5 O), Zn at 2.48 Å (5 O)", "Bader_charge_e": -1.31}]}, "end_over_the_start_eV": {"r²SCAN": -0.03, "HSE06": -0.09, "DD-PBE0": -0.09, "HISS": -0.08, "HSE06, relaxed": -0.1}, "barrier_eV": {"r²SCAN": 0.45, "HSE06": 0.48, "DD-PBE0": 0.49, "HISS": 0.58, "HSE06, relaxed": 0.47}, "barrier's_range_across_methods": {"eV": 0.13, "percent_of_their_mean": 27}, "zero-point_change_eV": -0.03, "rates": {"100 °C": {"prefactor_THz": 11.0, "log10_of_the_rate_per_second": {"r²SCAN": 7.0, "HSE06": 6.6, "DD-PBE0": 6.4, "HISS": 5.2, "HSE06, relaxed": 6.6}, "range_in_decades": 1.8}, "250 °C": {"prefactor_THz": 10.0, "log10_of_the_rate_per_second": {"r²SCAN": 8.7, "HSE06": 8.4, "DD-PBE0": 8.2, "HISS": 7.4, "HSE06, relaxed": 8.4}, "range_in_decades": 1.3}, "400 °C": {"prefactor_THz": 9.5, "log10_of_the_rate_per_second": {"r²SCAN": 9.6, "HSE06": 9.4, "DD-PBE0": 9.3, "HISS": 8.6, "HSE06, relaxed": 9.4}, "range_in_decades": 1.0}}}, {"hop": "the spare oxide ion moves on", "the_spare's_place_moves,_whichever_O_takes_it,_by_Å": 3.64, "saddles_on_the_way": 3, "film's_change": {"furthest_move": "O by 1.70 Å", "move_over_0.5_Å": "9 O, 4 Zn and 1 Ga", "bonds_broken": "5 In–O, 1 Ga–O and 7 Zn–O", "bonds_made": "2 In–O, 1 Ga–O and 4 Zn–O"}, "saddle": {"its_unstable_mode_moves_most": "O", "moving_O's_metals": "Zn at 1.99 Å (5 O), In at 2.01 Å (4 O)", "atoms_within_3.5_Å_of_the_moving_O_xyz": "O 0.00 0.00 0.00; Zn 1.34 -1.18 0.88; In -0.30 1.55 1.23; In 2.02 1.22 -1.44; Ga -0.74 -2.67 -0.17; O 2.82 -0.39 -0.26; O 1.03 -2.64 -0.78; O 0.26 1.75 -2.42; O -0.05 -2.54 1.64; O 1.53 -0.22 2.68; O -1.14 2.91 -0.21; In -2.88 -0.47 1.39; O -2.59 -2.09 0.07; O -2.21 0.64 -2.42; O -2.22 1.49 2.09; Zn 2.37 -1.65 -1.79; Ga -1.62 2.34 -1.93", "imaginary_wavenumber_cm⁻¹": 111}, "end": {"it_is": "an oxide ion", "its_anions": [{"atom": "O", "its_metals_(and_how_many_O_each_has)": "Zn at 1.95 Å (5 O), In at 2.00 Å (4 O), In at 2.11 Å (6 O)", "Bader_charge_e": -1.27}]}, "end_over_the_start_eV": {"r²SCAN": 0.09, "HSE06": -0.07, "DD-PBE0": -0.1, "HISS": -0.32, "HSE06, relaxed": -0.07}, "barrier_eV": {"r²SCAN": 0.8, "HSE06": 0.75, "DD-PBE0": 0.75, "HISS": 0.74, "HSE06, relaxed": 0.73}, "barrier's_range_across_methods": {"eV": 0.07, "percent_of_their_mean": 9}, "zero-point_change_eV": 0.01, "other_saddles_that_slow_it": [{"over_r²SCAN's_highest_eV": {"r²SCAN": -0.04, "HSE06": -0.09, "DD-PBE0": -0.11, "HISS": -0.18}, "imaginary_wavenumber_cm⁻¹": 87, "zero-point_change_eV": 0.04, "prefactor_THz": {"100 °C": 1.0, "250 °C": 1.3, "400 °C": 1.5}}], "rates": {"100 °C": {"prefactor_THz": 5.2, "log10_of_the_rate_per_second": {"r²SCAN": 1.5, "HSE06": 2.5, "DD-PBE0": 2.5, "HISS": 2.7, "HSE06, relaxed": 2.7}, "range_in_decades": 1.2}, "250 °C": {"prefactor_THz": 6.0, "log10_of_the_rate_per_second": {"r²SCAN": 4.6, "HSE06": 5.4, "DD-PBE0": 5.4, "HISS": 5.6, "HSE06, relaxed": 5.5}, "range_in_decades": 1.0}, "400 °C": {"prefactor_THz": 6.3, "log10_of_the_rate_per_second": {"r²SCAN": 6.3, "HSE06": 6.9, "DD-PBE0": 6.9, "HISS": 7.2, "HSE06, relaxed": 7.0}, "range_in_decades": 0.9}}, "notes": ["Its rates count the other saddle given too, while the barrier and the prefactor beside them are those of r²SCAN's highest alone. A height over it is from single points at both saddles, as the search left them, with spin tested only at a narrow gap. Relaxed HSE06 takes HSE06's.", "Much of the cell rearranges on the way, so its barrier and prefactor may depend strongly on the cell's size."]}], "barriers_of_the_other_hops_that_were_found,_in_r²SCAN_at_the_lower_cutoff_eV": [0.89, 0.91, 2.1, 2.12], "notes": ["r²SCAN's search also met a minimum 0.69 eV under the start, with the defect 8.3 Å away and 6 of the atoms moved by over 0.5 Å."]}, {"charge": "0", "start": {"it_is": "a peroxide ion", "bonds": ["O–O at 1.465 Å"], "its_anions": [{"atom": "O", "its_metals_(and_how_many_O_each_has)": "Ga at 2.01 Å (5 O), In at 2.19 Å (4 O), In at 2.30 Å (7 O)", "Bader_charge_e": -0.78}, {"atom": "O", "its_metals_(and_how_many_O_each_has)": "Zn at 1.96 Å (5 O), In at 2.42 Å (6 O)", "Bader_charge_e": -0.65}]}, "other_charges'_lowest_forms,_with_electrons_at_the_conduction_edge": {"−1": {"away_Å": 6.6, "over_this_start,_with_that_move_but_no_barrier_eV": {"r²SCAN": -0.77, "HSE06": -0.69, "DD-PBE0": -1.07, "HISS": -0.91, "HSE06, relaxed": -0.72}}, "−2": {"away_Å": 5.3, "over_this_start,_with_that_move_but_no_barrier_eV": {"r²SCAN": -1.58, "HSE06": -1.78, "DD-PBE0": -2.56, "HISS": -2.37, "HSE06, relaxed": -1.85}}}, "search": "36 relaxations at neighbouring places, 23 NEBs and 30 saddles, some of which may be the same", "hops": [{"hop": "the O–O bond passes to another pair of O", "saddles_on_the_way": 1, "film's_change": {"furthest_move": "O by 1.08 Å", "move_over_0.5_Å": "1 O", "bonds_broken": "1 Zn–O"}, "saddle": {"its_unstable_mode_moves_most": "O", "bonds": ["O–O at 2.052 Å", "O–O at 1.834 Å"], "its_anions": [{"atom": "O", "its_metals_(and_how_many_O_each_has)": "Ga at 1.90 Å (5 O), In at 2.09 Å (4 O), In at 2.21 Å (7 O)", "Bader_charge_e": -1.13}, {"atom": "O", "its_metals_(and_how_many_O_each_has)": "Zn at 2.00 Å (4 O), Zn at 2.14 Å (4 O), Zn at 2.19 Å (5 O), In at 2.23 Å (6 O)", "Bader_charge_e": -0.97}, {"atom": "O", "its_metals_(and_how_many_O_each_has)": "Zn at 1.89 Å (5 O), In at 2.22 Å (6 O)", "Bader_charge_e": -0.64}], "moving_O's_metals": "Zn at 1.89 Å (5 O), In at 2.22 Å (6 O)", "atoms_within_3.5_Å_of_the_moving_O_xyz": "O 0.00 0.00 0.00; O -1.32 1.00 -0.79; Zn 0.78 0.97 -1.42; O 1.47 -1.33 0.54; In -1.79 -1.17 -0.61; O -0.05 -0.64 2.73; Zn -1.59 2.26 0.74; O -0.36 -2.16 -1.88; Ga 0.44 1.11 2.79; O -1.04 -2.81 0.64; O -2.85 -0.94 1.24; O 1.47 2.76 -0.93; O -0.20 2.61 1.95; Ga 1.40 -1.84 2.37; O 2.67 0.13 -1.97; In 0.78 -3.21 -0.41; O 2.14 1.48 2.14; O 0.46 0.64 -3.33", "imaginary_wavenumber_cm⁻¹": 298}, "end": {"it_is": "a peroxide ion", "bonds": ["O–O at 1.520 Å"], "its_anions": [{"atom": "O", "its_metals_(and_how_many_O_each_has)": "Zn at 2.03 Å (4 O), Zn at 2.07 Å (4 O), In at 2.37 Å (6 O)", "Bader_charge_e": -0.76}, {"atom": "O", "its_metals_(and_how_many_O_each_has)": "Zn at 1.86 Å (4 O), In at 2.18 Å (6 O)", "Bader_charge_e": -0.68}]}, "end_over_the_start_eV": {"r²SCAN": 0.61, "HSE06": 0.67, "DD-PBE0": 0.68, "HISS": 0.73}, "barrier_eV": {"r²SCAN": 0.94, "HSE06": 1.27, "DD-PBE0": 1.32, "HISS": 1.53, "HSE06, relaxed": 1.28}, "barrier's_range_across_methods": {"eV": 0.59, "percent_of_their_mean": 46}, "zero-point_change_eV": -0.04, "rates": {"100 °C": {"prefactor_THz": 28.0, "log10_of_the_rate_per_second": {"r²SCAN": 0.7, "HSE06": -3.8, "DD-PBE0": -4.4, "HISS": -7.2, "HSE06, relaxed": -3.9}, "range_in_decades": 7.9}, "250 °C": {"prefactor_THz": 24.0, "log10_of_the_rate_per_second": {"r²SCAN": 4.3, "HSE06": 1.1, "DD-PBE0": 0.6, "HISS": -1.4, "HSE06, relaxed": 1.0}, "range_in_decades": 5.7}, "400 °C": {"prefactor_THz": 22.0, "log10_of_the_rate_per_second": {"r²SCAN": 6.3, "HSE06": 3.8, "DD-PBE0": 3.4, "HISS": 1.9, "HSE06, relaxed": 3.7}, "range_in_decades": 4.4}}, "notes": ["At the end, relaxing in HSE06 led to another structure, with a move of 1.2 Å, so that has no value."]}], "barriers_of_the_other_hops_that_were_found,_in_r²SCAN_at_the_lower_cutoff_eV": [1.08, 1.11, 1.23, 1.3, 1.37, 1.38, 1.46, 1.77], "notes": ["While its hops were searched, it settled 0.10 eV under the first search's lowest form, in r²SCAN, and they start from there.", "r²SCAN's search also met a minimum 0.48 eV under the start, with the defect 3.4 Å away and 4 of the atoms moved by over 0.5 Å.", "In r²SCAN, HSE06, DD-PBE0, HISS and relaxed HSE06, another charge's lowest form lies under the top of every hop that was found, so it may sooner change its charge in a film that has free electrons. Doing so in place may take more."]}], "note_on_the_runs": "A run of rough relaxations has up to four, with the time of all and the steps of the longest.", "run_times": ["rough r²SCAN relaxations of a search, in our DFT code, 24 runs (169 atoms): 276 to 2,273 s each on 4 vCPUs (AMD EPYC, Intel Xeon).", "rough r²SCAN bands, with their saddles and descents, in our DFT code, 40 runs (169 atoms): 547 to 10,619 s each on 4 vCPUs (AMD EPYC, AMD EPYC 9755, Intel Xeon).", "r²SCAN saddle search and single point, in our DFT code, 3 runs (169 atoms): 235 to 448 s each on 8 vCPUs (AMD EPYC, AMD EPYC 9755, Intel Xeon).", "single points in HSE06, DD-PBE0, HISS, with the search for lower states, in our DFT code, 6 runs (169 atoms): 38 to 56 s each on one H100.", "HSE06 saddle search and single point, in our DFT code, 3 runs (169 atoms): 27 to 33 s each on one H100.", "r²SCAN relaxation and single point, in our DFT code, 3 runs (169 atoms): 208 to 213 s each on 8 vCPUs (AMD EPYC, AMD EPYC 9755, Intel Xeon).", "HSE06 relaxation and single point, in our DFT code, 3 runs (169 atoms): 22 to 57 s each on one H100.", "the whole cell's rough r²SCAN force constants, by finite differences, in our DFT code, 6 runs (169 atoms): 172 to 204 s each on one H100.", "single points in r²SCAN, HSE06, DD-PBE0, HISS, with the search for lower states, in our DFT code, 2 runs (169 atoms): 40 to 68 s each on one H100."]}